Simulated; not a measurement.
{"material": "P6₃/mmc Ho(10-10) on F-43m ZnS(100)", "family": "metals on semiconductors and insulators", "design": {"substrate": "ZnS", "film": "Ho", "fit": 1}, "method": "One abrupt interface between two stoichiometric slabs in vacuum, at 0 K, with the film strained to the substrate. Indices are on the axes of each space group's standard setting. Each crystal was relaxed beforehand in r²SCAN+rVV10 in VASP. The learned potential PET-MAD ranked its faces and endings, and with D3 chose the arrangement, and but for magnetic metals and some other magnets set the film's thinning and inner displacements and each slab's far face, which DFT holds as they are. r²SCAN+rVV10 in our DFT code (PAW, 480 eV, dipole correction) relaxed up to 6 Å on each side of the interface, and the same atoms of each slab alone, for up to three pairs of endings. The values are those of the pair with the highest work of separation less the cost of its two cuts, which is the potential's less what the bare slabs gain in DFT. Band edges are those of the unstrained bulk crystals in HSE06, plus any spin–orbit shift from r²SCAN in VASP, lined up by the atoms' potentials in each slab's middle, and followed to the interface along any field there.", "check_against_measurements": {"summary": "The barriers were compared with published measurements on 249 pairs, whatever face was measured and with a pair's two barriers related by its measured gap, and were 0.45 eV off for electrons and 0.53 for holes (root mean square), with the largest misses on wide gaps. Their differences between two substrates under one metal beat predicting none, though for electrons only narrowly without the gaps of over 5 eV, but those between two metals on one substrate didn't: they were 0.44 eV off against 0.38, though 70% of those measured at 0.2 eV or more had the right sign. The works were compared with those of 62 pairs, mostly from liquid drops on ceramics or glass and then raised by 28% (the median by which the solid metals' calculated surface energies exceed their liquids' measured surface tensions), and were 0.76 J/m² too high on average, most of all on nitrides, SiC and diamond, and their differences were worse than predicting none (1.04 against 0.54 J/m²). The dipole is unchecked. Where two metals' barriers were calculated to differ by 0.65 eV or more, the measured difference was typically a third of that, so a ranking of metals is the calculation's, and may not hold in real contacts. The 25 electron barriers that were calculated at 0.6 eV or less, with 1.5 eV or more for holes, were 0.5 eV too low on average. About a fifth of the library was added after this comparison: most of its magnets, ordered alloys and semimetals, every crystal of over 24 atoms, and those with Pr, Nd or a noble gas. Eleven electron barriers with those metals, seven of them Cr's, were then 0.77 eV off, or 0.43 without Cr on BN, which was 2.2 eV too low. Three more were stopped unfinished.", "properties": {"electron barrier": {"bar": "missed, with an error in a change of substrate of 0.63 eV, against a bar of 0.40 and 1.31 for predicting no change", "least_change_taken_as_resolved": "0.65 eV"}, "hole barrier": {"bar": "missed, with an error in a change of substrate of 0.80 eV, against a bar of 0.40 and 1.71 for predicting no change", "least_change_taken_as_resolved": "0.8 eV"}}, "failed": {"a barrier's change between two metals on one substrate": "an error of 0.44 eV, against a bar of 0.40 and 0.38 for predicting no change", "work of separation": "an error in a change of 1.04 J/m², against a bar of 0.45 and 0.54 for predicting no change"}}, "known_limit": "Against measurements of liquid metals on crystals with a gap, this method's works of separation did worse than predicting no change. They are those of ideal, clean faces, and can be many times the measured ones, above all on diamond, SiC and nitrides. Where our DFT code holds a lanthanide's 4f shell in the core, it uses pslibrary's PAW files with an added f projector. That projector was set by agreement with VASP, so a repeat in VASP isn't wholly independent. Our DFT code often warns that a k-mesh, which is shifted off Γ, lacks the crystal's symmetry. For 107 bulk crystals with that warning, the HSE06 gaps were within 0.1 eV of VASP's. Its effect on the slabs is untested.", "warnings": ["The 4f electrons of Ho are held in the core, as for a trivalent atom, by pslibrary's PAW files with an added f projector that was set by agreement with VASP.", "Nothing tests how far the two crystals would react in time, or whether this interface could be grown. Other faces, endings or oxygen contents can give very different values."], "caution": "Some of these results are doubtful; see the notes after them.", "substrate": {"formula": "ZnS", "space_group": "F-43m", "lattice_lengths_A": [5.37, 5.37, 5.37], "face": "(100)", "cells_in_the_ending": 2, "outer_planes_before_relaxing": "S, Zn₂ at 1.3 Å, S₂ at 2.7 Å", "on_the_relaxed_bare_face": "each element's outermost atom lies at a depth of 0.0 Å for S and 1.6 Å for Zn", "hse06_gap_eV": 3.4, "r2scan_rvv10_gap_without_spin_orbit_coupling_eV": 2.7, "spin_orbit_coupling_included": true, "bare_ionisation_energy_eV": 8.09, "bare_electron_affinity_eV": 4.68}, "film": {"formula": "Ho", "space_group": "P6_3/mmc", "lattice_lengths_A": [3.595, 3.595, 5.544], "face": "(10-10)", "cells_in_the_ending": 1, "outer_planes_before_relaxing": "Ho, Ho at 1.0 Å", "note": "The lattice lengths are the unstrained crystal's, and the bare levels the strained film's.", "bare_work_function_eV": 3.5}, "fit": "3 cells of Ho(10-10) on 4 of ZnS(100), with [0001] along [001], in 57.7 Å² and 80 atoms; the film is strained by −0.4% and −3.1% in the plane and +1.1% along its normal", "values": {"electron_barrier_eV": 1.39, "hole_barrier_eV": 2.01, "work_of_separation_J_per_m2": 2.81, "shortest_distance_across_A": 2.7, "interface_dipole_eV": -2.57}, "standard_errors": {}, "definitions": {"electron_barrier_eV": "The substrate's conduction edge less the Fermi level.", "hole_barrier_eV": "The Fermi level less the substrate's valence edge.", "work_of_separation_J_per_m2": "The energy to part the interface into two relaxed slabs, with the film still strained.", "shortest_distance_across_A": "The shortest distance between an atom of the substrate and one of the film.", "interface_dipole_eV": "How far joining raises the film's levels against the substrate's, from where a common vacuum level puts them."}, "search": ["the learned potential PET-MAD, with D3's dispersion, relaxed 32 placings of 2 pairs of endings, and has a work of separation of 2.79 J/m² for this one", "ZnS(100) is made neutral by a partly filled outer plane, and ends, before relaxing and in 2 cells of its face, in S, Zn₂ at 1.3 Å, S₂ at 2.7 Å", "Ho ends, before relaxing and in one cell of its face, in Ho, Ho at 1.0 Å", "the potential has no spin, and was given Y in place of Ho"], "other_endings": ["in the same DFT with ZnS ending in Zn, S₂ at 1.3 Å, Zn₂ at 2.7 Å, which ranks 0.40 J/m² behind: electron barrier 1.07 eV, hole barrier 2.33 eV, dipole −0.46 eV and work of separation 2.12 J/m², with a bare ionisation energy of 6.30 eV for ZnS and Ho–S nearest across (its joined cell's furthest atom, of Ho, moved 0.50 Å)"], "bonding": "shortest distance across 2.70 Å (Ho–S, the film's atom first); contacts within 1.17 times their covalent radii and 0.7 Å of both atoms' shortest: Ho–S 17.3 per nm² at 2.70–3.22 Å, Ho–Zn 17.3 per nm² at 2.78–3.35 Å", "structure": {"cell_A": [[3.798, 3.798, 0.0], [-7.595, 7.595, 0.0], [0.0, 0.0, 44.8]], "symbols": "S Zn Zn S S Zn Zn S S Zn Zn S S Zn Zn S S Zn Zn S S Zn Zn S S Zn Zn S S Zn Zn S S Zn Zn S S Zn Zn S S Zn Zn S S Zn Zn S S Zn Zn S S Zn Zn S Ho Ho Ho Ho Ho Ho Ho Ho Ho Ho Ho Ho Ho Ho Ho Ho Ho Ho Ho Ho Ho Ho Ho Ho", "substrate_atoms": 56, "positions_from_the_learned_potential_A": [[-0.0, 1.9, 7.08], [-0.0, 0.45, 8.69], [-0.0, 3.35, 8.69], [1.89, 3.8, 9.95], [-1.9, 3.8, 9.95], [-5.67, 9.5, 11.31], [1.87, 5.7, 11.31], [-0.0, 1.9, 12.63], [-0.0, 5.7, 12.66], [-3.8, 3.8, 13.99], [0.0, 3.8, 13.99], [1.9, 3.8, 15.33], [-1.9, 3.8, 15.33], [1.9, 1.9, 16.67], [-1.9, 1.9, 16.67], [0.0, 1.9, 18.02], [0.0, 5.7, 18.02], [-3.8, 3.8, 19.36], [0.0, 3.8, 19.36], [1.89, 3.81, 20.76], [-1.88, 3.71, 20.7], [-1.7, 5.6, 21.98], [1.86, 5.68, 22.18], [-0.01, 1.87, 23.48], [-0.02, 5.67, 23.59], [3.68, 3.76, 24.88], [-0.2, 2.46, 25.74], [-2.67, 4.23, 26.12], [-3.8, 5.7, 7.08], [-3.8, 4.25, 8.69], [-3.8, 7.15, 8.69], [-1.9, 7.6, 9.95], [-5.7, 7.6, 9.95], [-1.88, 5.7, 11.31], [-1.93, 9.5, 11.31], [-3.8, 5.7, 12.63], [-3.8, 9.49, 12.66], [-7.6, 7.6, 13.99], [-3.8, 7.6, 13.99], [-1.9, 7.6, 15.33], [-5.7, 7.6, 15.33], [-1.9, 5.7, 16.67], [-5.7, 5.7, 16.67], [-3.8, 5.7, 18.02], [-3.8, 9.49, 18.02], [0.0, 0.0, 19.36], [-3.8, 7.6, 19.36], [-1.89, 7.57, 20.69], [-5.72, 7.69, 20.68], [1.88, 1.94, 22.13], [-2.03, 9.56, 21.89], [-3.79, 5.71, 22.98], [-3.77, 9.45, 23.44], [-0.69, 7.87, 24.31], [-3.11, 7.29, 24.41], [-5.03, 7.12, 26.05], [-0.04, 1.93, 37.72], [-4.48, 10.15, 36.55], [-1.31, 3.19, 34.57], [1.85, 3.82, 33.46], [-0.04, 1.91, 31.31], [-4.42, 10.12, 30.14], [-1.4, 3.22, 28.3], [1.87, 3.89, 27.29], [-2.58, 4.46, 37.72], [0.58, 5.09, 36.55], [-3.85, 5.72, 34.57], [-0.68, 6.35, 33.46], [-2.6, 4.47, 31.4], [0.55, 5.1, 30.26], [-3.85, 5.72, 28.05], [-0.67, 6.01, 26.37], [-5.11, 6.99, 37.72], [-1.95, 7.62, 36.55], [-6.38, 8.25, 34.57], [-3.21, 8.89, 33.46], [-5.1, 6.98, 31.32], [-1.92, 7.58, 30.07], [-6.42, 8.35, 28.05], [-3.2, 9.07, 26.59]], "relaxed_positions_A": [[-0.0, 1.9, 7.08], [-0.0, 0.45, 8.69], [-0.0, 3.35, 8.69], [1.89, 3.8, 9.95], [-1.9, 3.8, 9.95], [-5.67, 9.5, 11.31], [1.87, 5.7, 11.31], [-0.0, 1.9, 12.63], [-0.0, 5.7, 12.66], [-3.8, 3.8, 13.99], [0.0, 3.8, 13.99], [1.9, 3.8, 15.33], [-1.9, 3.8, 15.33], [1.9, 1.9, 16.67], [-1.9, 1.9, 16.67], [0.0, 1.9, 18.02], [0.0, 5.7, 18.02], [-3.8, 3.8, 19.36], [0.0, 3.8, 19.36], [1.9, 3.81, 20.76], [-1.87, 3.7, 20.7], [-1.69, 5.59, 21.99], [1.87, 5.68, 22.19], [-0.0, 1.88, 23.51], [-0.0, 5.66, 23.59], [3.82, 3.78, 24.92], [-0.46, 2.5, 25.75], [-2.59, 4.24, 26.03], [-3.8, 5.7, 7.08], [-3.8, 4.25, 8.69], [-3.8, 7.15, 8.69], [-1.9, 7.6, 9.95], [-5.7, 7.6, 9.95], [-1.88, 5.7, 11.31], [-1.93, 9.5, 11.31], [-3.8, 5.7, 12.63], [-3.8, 9.49, 12.66], [-7.6, 7.6, 13.99], [-3.8, 7.6, 13.99], [-1.9, 7.6, 15.33], [-5.7, 7.6, 15.33], [-1.9, 5.7, 16.67], [-5.7, 5.7, 16.67], [-3.8, 5.7, 18.02], [-3.8, 9.49, 18.02], [0.0, 0.0, 19.36], [-3.8, 7.6, 19.36], [-1.89, 7.58, 20.69], [-5.72, 7.7, 20.69], [1.9, 1.95, 22.16], [-2.03, 9.57, 21.91], [-3.78, 5.73, 22.98], [-3.75, 9.46, 23.48], [-0.64, 7.87, 24.31], [-3.05, 7.27, 24.45], [-5.07, 7.14, 25.97], [-0.08, 1.89, 37.47], [-4.51, 10.12, 36.3], [-1.35, 3.16, 34.32], [1.82, 3.79, 33.21], [-0.07, 1.88, 31.15], [-4.46, 10.08, 29.99], [-1.43, 3.21, 28.29], [1.83, 3.84, 27.2], [-2.61, 4.42, 37.47], [0.55, 5.06, 36.3], [-3.88, 5.69, 34.32], [-0.71, 6.32, 33.21], [-2.65, 4.46, 31.21], [0.51, 5.09, 30.12], [-3.86, 5.72, 27.92], [-0.62, 6.05, 26.41], [-5.14, 6.96, 37.47], [-1.98, 7.59, 36.3], [-6.41, 8.22, 34.32], [-3.24, 8.85, 33.21], [-5.13, 6.95, 31.08], [-1.93, 7.56, 29.93], [-6.52, 8.36, 27.92], [-3.24, 9.04, 26.63]], "largest_force_eV_per_A": 0.052}, "notes_on_the_results": {"warnings": ["ZnS's bare levels, and so the dipole, are those of its partly filled plane, and may be far from a real surface's. So may the line-up, where the crystals hardly bond.", "The joined cell has rearranged, moving an atom of Zn in ZnS by 1.7 Å, and another search could end elsewhere."]}, "run_times": ["structure search with the learned potential PET-MAD and D3 (80 atoms): 128 s on 16 vCPUs (Intel Xeon).", "r²SCAN+rVV10 potentials and edges of a bulk crystal in our DFT code (2 atoms): 4 s on 16 vCPUs (AMD EPYC).", "HSE06 band edges of a bulk crystal in our DFT code (2 atoms): 9 s on 16 vCPUs (Intel Xeon).", "r²SCAN+rVV10 relaxation of a slab in our DFT code, 5 runs (24 to 80 atoms): 27 to 185 s each on 16 vCPUs (AMD EPYC).", "r²SCAN+rVV10 single point of a slab in our DFT code, 5 runs (24 to 80 atoms): 40 to 199 s each on 16 vCPUs (AMD EPYC)."]}